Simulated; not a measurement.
{"reaction": "MoI4 + N2H4 → Mo(NH2)2I4", "what": "Oxidative addition in the gas: the metal inserts into the N–NH2 bond of N2H4.", "about": "One reaction of two uncharged molecules in the gas. The first is a precursor for atomic layer or chemical vapour deposition, a fragment of one or the product of its earlier exchanges, and the other a co-reactant, etchant, by-product or radical that it may meet. Such reactions run where doses overlap, and are only analogues of those on a surface. The reaction was listed by rule, so the same pair may react faster in another way, and its molecules may never have been made. Each is taken as a monomer, though some, such as BH3 and many of Al's, dimerise. Formulas show which atoms are joined, and no multiple bonds.", "method": {"program": "PySCF 2.15.1, in Gaussian basis sets with density fitting. Elements beyond Kr have scalar-relativistic core potentials, and lighter ones no relativity.", "search": "The learned potential OrbMol-v2 searched each molecule's shapes, conformers and spins. It sought the path from random guesses with the bonds half made, and by drawing the free molecules together, and followed each saddle down on both sides. Isomers of one complex are taken to interconvert freely.", "structures": "The lowest few forms of each molecule and the lowest path's saddles were relaxed in ωB97X-D3(BJ), in def2-TZVP with def2-SVP on C and H. So were that path's intermediates, and the reactants' complex and the deepest one where the potential binds them by over 34 kJ/mol, in one whole spin. That functional also gave the harmonic vibrations (by finite differences), the dipoles, the Mayer bond orders and the Hirshfeld charges, whose free atoms are spherical, spin-restricted Hartree–Fock ones.", "energies": "Single points on those structures in def2-TZVPD, with no counterpoise correction. ωB97M-V is the main method, and each molecule has the spin that is lowest in it. Open shells are unrestricted, and so is a singlet saddle, pair's complex or molecule with a partly filled d shell, where ωB97X-D3(BJ) finds that lower. Those states were tested for stability only in that functional, from which the others start. The d⁰ molecules of Cr, Ru and Os were tested too, unless a doubt says otherwise, but are taken as open shells only where all four functionals prefer that by 8 kJ/mol or more, since exact exchange favours it. Other singlet molecules are restricted and untested. r²SCAN has no exact exchange, and usually puts barriers too low. Spin–orbit coupling is left out, but for the levels of free O, OH and halogen atoms, which are from separate first-order PBE0 runs in our DFT code.", "CCSD(T)": "On restricted Hartree–Fock orbitals with a frozen core, in def2-TZVPP, plus MP2's change on going to def2-QZVPP. It isn't extrapolated to a complete basis. Transition metals' outer s and p shells, and the d shells of Ga to Br and In to I, are correlated in these valence bases with no counterpoise correction, which overbinds their saddles and complexes (by up to 26 kJ/mol, or 39%, in a few tests in MP2).", "thermal_terms": "Ideal gases at 1 bar, of rigid rotors with unscaled harmonic vibrations, each in one conformer. The entropy of modes under about 100 cm⁻¹ is damped by Grimme's formula. All the methods share these terms.", "rates": "Transition-state theory from the free reactants over each saddle, with Eckart's tunnelling. That is in series with their meeting, as hard spheres 5 Å across, and with the products' parting, by detailed balance with such a meeting (or for a single product, with its falling apart at kT/h). They're forward rates, in the limit of high pressure, with any complex in a steady state. An error of 10 kJ/mol changes one eightfold at 300 °C. The shared entropies' error can be tenfold too, and isn't in the spread."}, "known_errors": ["Against measurements on small molecules, ωB97M-V missed three of our five marks. Its reaction enthalpies are off by 7 kJ/mol on average (8%) in 27 cases with no transition metal, which passed, and by 20 (24%) in 14 with one, which missed. Its 16 rates of abstraction are off threefold on average, which passed. Its 12 other rates are off twentyfold, and their changes between like cases by 106%, which missed. The worst are its only two of transition metals: Ti(NMe2)4 with NH3 is ten million times too slow, for no known reason, and Fe(CO)4 with H2, which changes spin, 20,000 times too fast. Its 20 activation energies are off by 7 kJ/mol (42%), which missed. In that order CCSD(T), which lacks that Ti case, is off by 6%, 16%, elevenfold, eightfold and 21%. Four more cases have no calculated rate. Nearly all the rates are of silanes and germanes, and none is of Mo, W, Ru, Rh or Ir, nor of an exchange between centres, a silylation, an addition to an oxo or a transfer of O.", "In 47 random cases with a rate, most of them small, a separate search from other random starts gave one over ten times higher in 1 (2%), by 300,000 times, and over ten times lower in 2.", "DFT refines only the potential's lowest saddle for a stage, unless that fails. "], "molecules": {"MoI4": {"spin": "triplet", "other_spins_over_it_kJ_mol": {"singlet, as one determinant that mixes spins (⟨S²⟩ is 1.01 in ωB97M-V), so the pure spin's gap can be twice this": {"ωB97M-V": 33.4, "PW6B95-D3(BJ)": 30.6, "PBE0-D3(BJ)": 33.5, "r²SCAN-D4": 39.8}}, "charges_e": ["Mo +0.34"], "dipole_D": 0.0, "symmetry_number": 12}, "N2H4": {"spin": "singlet", "reacting_bonds": ["N–N 1.42 Å, order 1.08"], "charges_e": ["N -0.23"], "dipole_D": 2.04, "symmetry_number": 2}, "Mo(NH2)2I4": {"spin": "singlet", "reacting_bonds": ["Mo–N 1.89 Å, order 1.44", "Mo–N 1.90 Å, order 1.41"], "charges_e": ["Mo +0.57"], "dipole_D": 4.17, "symmetry_number": 1}}, "the_parted_bond_in_the_product": "N–N 2.85 Å, order 0.00", "reaction_enthalpy_at_298_K_kJ_mol": {"ωB97M-V": -25.2, "PW6B95-D3(BJ)": -51.0, "PBE0-D3(BJ)": -45.6, "r²SCAN-D4": -76.5, "CCSD(T)": -76.1, "range": "51.3 kJ/mol, 93% of their mean size", "signs": "agree"}, "of_which_zero_point_kJ_mol": -0.6, "reaction_entropy_at_298_K_J_mol_K": -165.8, "ωB97M-V_reaction_free_energy_at_1_bar_kJ_mol": {"100 °C": 36.4, "200 °C": 52.2, "300 °C": 67.5, "400 °C": 82.4}, "paths": [{"whole_spin": "singlet", "tries": 192, "path": "The lowest found, which DFT didn't confirm whole, so it has no rate. A lower one may exist.", "stages": [{"saddle_between": "the reactants' complex and an intermediate with both the old and the new bonds, by descents in DFT", "imaginary_mode_cm-1": "262i", "enthalpy_over_the_free_reactants_at_298_K_kJ_mol": {"ωB97M-V": -12.2, "PW6B95-D3(BJ)": -9.5, "PBE0-D3(BJ)": -8.2, "r²SCAN-D4": 7.6, "range": "19.8 kJ/mol, 211% of their mean size", "signs": "differ"}, "of_which_zero_point_kJ_mol": 8.0, "entropy_at_298_K_J_mol_K": -171.0, "parting": ["N–N 1.43 Å, order 1.06"], "forming": ["Mo–N 2.72 Å, order 0.12", "Mo–N 2.23 Å, order 0.50"], "charge_on_the_first_reactants_atoms_e": -0.26, "spin_on_them": 0.01, "structure_Å": "Mo 0.00 0.00 0.00; I -0.30 1.99 -1.68; I -1.15 -0.91 2.16; I -1.67 -1.39 -1.41; I 2.02 -1.39 -0.61; N 1.72 1.80 1.09; H 1.84 2.28 0.20; H 2.21 2.31 1.83; N 0.32 1.74 1.36; H 0.17 1.44 2.32; H -0.18 2.61 1.18"}, {"no_saddle_in_DFT": "The potential has one between an intermediate with both the old and the new bonds and the product. DFT converged one from it, but its descents didn't reach those minima.", "electronic_energy_of_the_potentials_saddle_over_the_free_reactants_kJ_mol": {"ωB97M-V": 89.8, "PW6B95-D3(BJ)": 64.4, "PBE0-D3(BJ)": 66.4, "r²SCAN-D4": 41.0, "range": "48.8 kJ/mol, 75% of their mean size", "signs": "agree"}}]}, {"whole_spin": "triplet", "tries": 192, "path": "The lowest found. A lower one may exist.", "stages": [{"saddle_between": "the reactants' complex and an intermediate with both the old and the new bonds, by descents in DFT", "imaginary_mode_cm-1": "142i", "enthalpy_over_the_free_reactants_at_298_K_kJ_mol": {"ωB97M-V": -67.2, "PW6B95-D3(BJ)": -59.8, "PBE0-D3(BJ)": -61.6, "r²SCAN-D4": -53.0, "range": "14.2 kJ/mol, 24% of their mean size", "signs": "agree"}, "of_which_zero_point_kJ_mol": 6.5, "entropy_at_298_K_J_mol_K": -156.2, "parting": ["N–N 1.44 Å, order 0.98"], "forming": ["Mo–N 2.60 Å, order 0.17", "Mo–N 2.22 Å, order 0.41"], "charge_on_the_first_reactants_atoms_e": -0.29, "spin_on_them": 1.93, "structure_Å": "Mo 0.00 0.00 0.00; I 2.39 1.02 0.20; I 0.24 -1.42 2.19; I 0.45 -1.63 -1.90; I -0.99 2.13 -1.17; N -2.26 0.39 1.22; H -2.61 -0.05 2.07; H -2.86 1.15 0.91; N -2.13 -0.59 0.17; H -2.29 -1.53 0.52; H -2.76 -0.40 -0.61"}, {"saddle_between": "an intermediate with both the old and the new bonds and the product, by descents in DFT", "imaginary_mode_cm-1": "984i", "enthalpy_over_the_free_reactants_at_298_K_kJ_mol": {"ωB97M-V": 78.2, "PW6B95-D3(BJ)": 55.2, "PBE0-D3(BJ)": 56.0, "r²SCAN-D4": 27.2, "range": "51.0 kJ/mol, 94% of their mean size", "signs": "agree"}, "of_which_zero_point_kJ_mol": -2.6, "entropy_at_298_K_J_mol_K": -168.4, "parting": ["N–N 1.94 Å, order 0.50"], "forming": ["Mo–N 2.18 Å, order 0.59", "Mo–N 2.03 Å, order 0.89"], "charge_on_the_first_reactants_atoms_e": -0.15, "spin_on_them": 1.41, "structure_Å": "Mo 0.00 0.00 0.00; I 2.19 -1.10 -0.97; I 0.56 0.13 2.50; I -1.14 -2.34 0.11; I -2.37 1.16 -0.06; N 0.95 1.96 -0.09; H 0.43 2.83 -0.02; H 1.93 2.09 -0.32; N 0.22 1.12 -1.67; H -0.45 1.83 -1.95; H 1.05 1.09 -2.25"}], "lowest_complexes_found": [{"what": "an intermediate with both the old and the new bonds", "enthalpy_over_the_free_reactants_at_298_K_kJ_mol": {"ωB97M-V": -113.9, "PW6B95-D3(BJ)": -101.3, "PBE0-D3(BJ)": -105.6, "r²SCAN-D4": -90.7, "range": "23.2 kJ/mol, 23% of their mean size", "signs": "agree"}, "entropy_at_298_K_J_mol_K": -173.4, "parting": ["N–N 1.43 Å, order 1.01"], "forming": ["Mo–N 2.15 Å, order 0.49", "Mo–N 2.15 Å, order 0.49"], "charge_on_the_first_reactants_atoms_e": -0.44, "spin_on_them": 1.97}, {"what": "the reactants' complex", "enthalpy_over_the_free_reactants_at_298_K_kJ_mol": {"ωB97M-V": -106.9, "PW6B95-D3(BJ)": -98.5, "PBE0-D3(BJ)": -104.9, "r²SCAN-D4": -96.8, "range": "10.1 kJ/mol, 10% of their mean size", "signs": "agree"}, "entropy_at_298_K_J_mol_K": -156.3, "parting": ["N–N 1.45 Å, order 1.03"], "forming": ["Mo–N 3.27 Å, order 0.03", "Mo–N 2.27 Å, order 0.45"], "charge_on_the_first_reactants_atoms_e": -0.17, "spin_on_them": 1.97}]}], "rates": {"whole_spin": "triplet", "caution": "The singlet path has no rate, and may lie lower, so the real rate may be far higher than the one given.", "°C": [100, 200, 300, 400], "log10_rate_constant_cm3_per_molecule_and_s": {"ωB97M-V": [-25.8, -23.4, -21.7, -20.5], "PW6B95-D3(BJ)": [-22.6, -20.8, -19.6, -18.7], "PBE0-D3(BJ)": [-22.7, -20.9, -19.7, -18.7], "r²SCAN-D4": [-18.7, -17.7, -17.1, -16.5], "range": [7.1, 5.7, 4.6, 4.0]}, "ωB97M-V_log10_chance_per_collision": [-16.4, -14.0, -12.4, -11.2], "ωB97M-V_limited_at_300_°C_by": "a saddle", "ωB97M-V_tunnelling_factor_at_the_highest_saddle": [2.0, 1.5, 1.3, 1.2]}, "doubts": ["A single product has to lose its energy in collisions, so at a reactor's low pressure the rate can be far lower, or the product may fall apart in another way.", "The singlet path has no rate, and may lie lower, so the real rate may be far higher than the one given.", "Some of these results are doubtful; see the notes after them."], "notes_on_the_results": {"doubts": ["The singlet saddle mixes spins (⟨S²⟩ is 0.67 in ωB97M-V, for 0), so one determinant describes it poorly, and nothing was projected out.", "DFT didn't confirm the potential's lowest saddle for a stage of the triplet path, so the one given is from its next, which was up to 39 kJ/mol higher.", "The rate is the triplet path's, which the products in their lowest spins can reach only by a change of spin. That crossing wasn't calculated, and can make it far slower, unless they can first form in that spin at little cost."]}, "run_times": ["search over shapes, conformers and spins, with the learned potential OrbMol-v2, 3 runs (5 to 11 atoms): 13 to 51 s each on 4 vCPUs (AMD EPYC, Intel Xeon).", "ωB97X-D3(BJ) relaxations and vibrations, and single points in four functionals, in PySCF, 2 runs (5 to 11 atoms): 1,647 to 7,653 s each on 16 vCPUs (AMD EPYC).", "ωB97X-D3(BJ) relaxations and vibrations, and single points in four functionals, in PySCF (6 atoms): 35 s on 4 vCPUs (AMD EPYC).", "search for a reaction's path, with the learned potential OrbMol-v2, 4 runs (11 atoms): 175 to 397 s each on 16 vCPUs (AMD EPYC, Intel Xeon).", "ωB97X-D3(BJ) saddle search and vibrations, and single points in four functionals, in PySCF, 4 runs (11 atoms): 5,106 to 12,983 s each on 16 vCPUs (AMD EPYC).", "ωB97X-D3(BJ) relaxation of a complex, its vibrations, and single points in four functionals, in PySCF, 2 runs (11 atoms): 1,884 to 2,695 s each on 16 vCPUs (AMD EPYC).", "CCSD(T) in a triple-zeta basis, and MP2 in that and a quadruple-zeta one, in PySCF, 2 runs (5 to 11 atoms): 5,067 to 7,575 s each on 32 vCPUs (AMD EPYC).", "CCSD(T) in a triple-zeta basis, and MP2 in that and a quadruple-zeta one, in PySCF (6 atoms): 22 s on 4 vCPUs (AMD EPYC)."]}